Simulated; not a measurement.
{"formula": "La3YZr4O14", "space_group": "R-3m", "property": "elastic stiffness", "method": {"name": "r²SCAN, from the stresses under strains of about 1% with the atoms relaxed, at 0 K", "program": "dft", "known_error": "In our tests of r²SCAN on semiconductors and insulators without moments, the bulk modulus was typically 6% from the measured one (167 crystals), and the shear modulus 4%, mostly too high (57)."}, "notes": ["The constants are the independent ones, in Voigt's notation, with x along a and y in the plane of a and b.", "The first three moduli are a polycrystal's, as Hill's means of Reuss's and Voigt's bounds, and they give the sound speeds and the Debye temperature. The hydrostatic bulk modulus is a single crystal's, in the limit of zero pressure. The minimum conductivity is Cahill's estimate of what vibrations alone would carry in the same solid fully disordered, at high temperature, and isn't the crystal's.", "An elastically stable crystal can still have unstable vibrations.", "The remaining notes are on the crystal's structure and ground state.", "The gap in r²SCAN is typically 20 to 30% too narrow, by our tests."], "values": {"bulk_modulus_GPa": 171, "shear_modulus_GPa": 90.7, "young_modulus_GPa": 231, "poisson_ratio": 0.27, "elastically_stable": true, "elastic_constants_GPa": {"C11": 285, "C12": 110, "C13": 111, "C33": 306, "C44": 92.2, "C14": 1.9}, "density_g_per_cm3": 5.87, "hydrostatic_bulk_modulus_GPa": 171, "bulk_modulus_bounds_GPa": [171, 171], "shear_modulus_bounds_GPa": [90.6, 90.7], "universal_anisotropy_index": 0.01, "bulk_over_shear_modulus": 1.89, "young_moduli_along_x_y_z_GPa": [225, 225, 244], "linear_compressibilities_along_x_y_z_per_TPa": [2.03, 2.03, 1.79], "longitudinal_sound_speed_km_per_s": 7.05, "transverse_sound_speed_km_per_s": 3.93, "mean_sound_speed_km_per_s": 4.38, "debye_temperature_K": 540, "minimum_lattice_thermal_conductivity_W_per_m_K": 1.4}, "structure": {"cell": {"a": 7.594, "c": 18.588}, "sites": [["La", "9d", 0.5, 0, 0.5], ["Y", "3a", 0, 0, 0], ["Zr", "3b", 0, 0, 0.5], ["Zr", "9e", 0.5, 0, 0], ["O", "6c", 0, 0, 0.119], ["O", "18h", 0.1389, 0.8611, 0.4445], ["O", "18h", 0.1402, 0.8598, 0.6933]], "relaxed_in": "r²SCAN", "starting_structure": "a guess, made by putting other elements into another crystal's structure, and relaxing or resizing it with learned potentials"}, "ground_state": {"method": "r²SCAN", "program": "dft", "energy_above_hull_meV_per_atom": 16, "magnetic_order": "none"}, "run_times": {"this_property": ["r²SCAN relaxation in a fixed cell for the elastic constants, 4 runs (22 atoms, 4×4×4 k-mesh, 3 steps): 13 to 17 s each on 16 vCPUs (AMD EPYC), summing to 60 s."]}}